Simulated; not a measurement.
{"material": "C2/m Al₂O₃(100) on F-43m ZnS(110)", "family": "junctions of semiconductors and insulators", "design": {"substrate": "ZnS", "film": "Al2O3 C2/m", "fit": 1}, "method": "One abrupt interface between two stoichiometric slabs in vacuum, at 0 K, with the film strained to the substrate. Indices are on the axes of each space group's standard setting. Each crystal was relaxed beforehand in r²SCAN+rVV10 in VASP. The learned potential PET-MAD ranked its faces and endings, and with D3 chose the arrangement, and but for magnetic metals and some other magnets set the film's thinning and inner displacements and each slab's far face, which DFT holds as they are. r²SCAN+rVV10 in our DFT code (PAW, 480 eV, dipole correction) relaxed up to 6 Å on each side of the interface, and the same atoms of each slab alone, for up to three pairs of endings. The values are those of the pair with the highest work of separation less the cost of its two cuts, which is the potential's less what the bare slabs gain in DFT. Band edges are those of the unstrained bulk crystals in HSE06, plus any spin–orbit shift from r²SCAN in VASP, lined up by the atoms' potentials in each slab's middle, and followed to the interface along any field there.", "check_against_measurements": {"summary": "The valence offsets were compared with published measurements on 103 pairs, whatever face was measured, and the conduction offsets on 40, many of them derived from measured gaps. They were 0.91 and 0.93 eV off (root mean square). Half of the valence offsets were within 0.38 eV, but 19 missed by over 1 eV, and the worst by 3.9 eV. Sorted afterwards, those with a face that is said to be made neutral by a partly filled plane, or with a warning of a field, did no better than predicting no change, and those with a gap of over 6 eV were about 1.2 eV off. The work and the dipole are unchecked. About a fifth of the library was added after this comparison: most of its magnets, ordered alloys and semimetals, every crystal of over 24 atoms, and those with Pr, Nd or a noble gas.", "properties": {"valence offset": {"bar": "missed, with a mean error in a change of 0.92 eV, against a bar of 0.35 and 1.76 for predicting no change", "least_change_taken_as_resolved": "0.95 eV"}, "conduction offset": {"bar": "missed, with a mean error in a change of 0.70 eV, against a bar of 0.35 and 1.42 for predicting no change", "least_change_taken_as_resolved": "0.95 eV"}}}, "known_limit": "Our DFT code often warns that a k-mesh, which is shifted off Γ, lacks the crystal's symmetry. For 107 bulk crystals with that warning, the HSE06 gaps were within 0.1 eV of VASP's. Its effect on the slabs is untested.", "warnings": ["Nothing tests how far the two crystals would react in time, or whether this interface could be grown. Other faces, endings or oxygen contents can give very different values."], "substrate": {"formula": "ZnS", "space_group": "F-43m", "lattice_lengths_A": [5.37, 5.37, 5.37], "face": "(110)", "cells_in_the_ending": 1, "outer_planes_before_relaxing": "ZnS, ZnS at 1.9 Å", "on_the_relaxed_bare_face": "each element's outermost atom lies at a depth of 0.0 Å for S and 0.6 Å for Zn", "hse06_gap_eV": 3.4, "r2scan_rvv10_gap_without_spin_orbit_coupling_eV": 2.7, "spin_orbit_coupling_included": true, "bare_ionisation_energy_eV": 6.79, "bare_electron_affinity_eV": 3.39}, "film": {"formula": "Al2O3", "space_group": "C2/m", "lattice_lengths_A": [11.754, 2.903, 5.61], "face": "(100)", "cells_in_the_ending": 1, "outer_planes_before_relaxing": "AlO₂, Al at 0.9 Å, O₂ at 2.0 Å", "on_the_relaxed_bare_face": "each element's outermost atom lies at a depth of 0.0 Å for O and 0.2 Å for Al", "note": "The lattice lengths are the unstrained crystal's, and the bare levels the strained film's.", "hse06_gap_eV": 6.64, "r2scan_rvv10_gap_without_spin_orbit_coupling_eV": 5.57, "spin_orbit_coupling_included": false, "bare_ionisation_energy_eV": 8.0, "bare_electron_affinity_eV": 1.37}, "fit": "4 cells of Al₂O₃(100) on 3 of ZnS(110), with [001] along [001], in 61.2 Å² and 220 atoms; the film is strained by −1.9% and −4.3% in the plane and +3.4% along its normal", "values": {"valence_offset_eV": -1.16, "conduction_offset_eV": 2.08, "work_of_separation_J_per_m2": 0.33, "shortest_distance_across_A": 2.36, "interface_dipole_eV": 0.05, "alignment": "straddling (type I), with the lower conduction edge in ZnS and the higher valence edge in ZnS"}, "standard_errors": {}, "definitions": {"valence_offset_eV": "The film's valence edge less the substrate's.", "conduction_offset_eV": "The film's conduction edge less the substrate's.", "work_of_separation_J_per_m2": "The energy to part the interface into two relaxed slabs, with the film still strained.", "shortest_distance_across_A": "The shortest distance between an atom of the substrate and one of the film.", "interface_dipole_eV": "How far joining raises the film's levels against the substrate's, from where a common vacuum level puts them."}, "search": ["the learned potential PET-MAD, with D3's dispersion, relaxed 32 placings, and has a work of separation of 0.35 J/m² for this one", "ZnS ends, before relaxing and in one cell of its face, in ZnS, ZnS at 1.9 Å", "Al₂O₃ ends, before relaxing and in one cell of its face, in AlO₂, Al at 0.9 Å, O₂ at 2.0 Å"], "other_endings": [], "bonding": "shortest distance across 2.36 Å (O–Zn, the film's atom first); contacts within 1.17 times their covalent radii and 0.7 Å of both atoms' shortest: none", "structure": {"cell_A": [[0.0, 5.37, 0.0], [-11.392, 0.0, 0.0], [0.0, 0.0, 56.0]], "symbols": "Zn S Zn S Zn S Zn S Zn S Zn S Zn S Zn S Zn S Zn S Zn S Zn S Zn S Zn S Zn S Zn S Zn S Zn S Zn S Zn S Zn S Zn S Zn S Zn S Zn S Zn S Zn S Zn S Zn S Zn S O O Al Al O O Al Al O O O O Al Al O O Al Al O O O O Al Al O O Al Al O O O O Al Al O O Al Al O O O O Al Al O O Al Al O O O O Al Al O O Al Al O O O O Al Al O O Al Al O O O O Al Al O O Al Al O O O O Al Al O O Al Al O O O O Al Al O O Al Al O O O O Al Al O O Al Al O O O O Al Al O O Al Al O O O O Al Al O O Al Al O O O O Al Al O O Al Al O O O O Al Al O O Al Al O O O O Al Al O O Al Al O O", "substrate_atoms": 60, "positions_from_the_learned_potential_A": [[-5.7, 3.07, 7.82], [-3.8, 4.12, 7.26], [-7.59, 5.37, 9.2], [-5.7, 1.34, 9.3], [-5.7, 2.7, 11.21], [-7.59, 4.05, 11.16], [-3.8, 5.37, 13.08], [-5.7, 1.34, 13.08], [-5.7, 2.69, 14.98], [-3.8, 4.03, 14.98], [-7.6, 0.0, 16.88], [-5.7, 1.34, 16.88], [-5.7, 2.69, 18.77], [-7.6, 4.03, 18.77], [-7.61, 0.01, 20.65], [-5.7, 1.34, 20.65], [-5.7, 2.69, 22.55], [-7.62, 3.99, 22.53], [-7.63, 0.29, 24.06], [-5.7, 1.38, 24.4], [-1.9, 3.07, 7.82], [-0.0, 4.12, 7.26], [-3.8, 5.37, 9.2], [-1.9, 1.34, 9.3], [-1.9, 2.7, 11.21], [-3.8, 4.05, 11.16], [-0.0, 5.37, 13.08], [-1.9, 1.34, 13.08], [-1.9, 2.69, 14.98], [-0.0, 4.03, 14.98], [-3.8, 0.0, 16.88], [-1.9, 1.34, 16.88], [-1.9, 2.69, 18.77], [-3.8, 4.03, 18.77], [-3.79, 0.01, 20.65], [-1.89, 1.35, 20.68], [-1.83, 2.68, 22.59], [-3.77, 3.99, 22.53], [-3.77, 0.29, 24.06], [-1.87, 1.4, 24.49], [-9.5, 3.07, 7.82], [-7.6, 4.12, 7.26], [-11.39, 5.37, 9.2], [-9.49, 1.34, 9.3], [-9.49, 2.7, 11.21], [-11.39, 4.05, 11.16], [-7.6, 5.37, 13.08], [-9.49, 1.34, 13.08], [-9.49, 2.69, 14.98], [-7.6, 4.03, 14.98], [0.0, 0.0, 16.88], [-9.49, 1.34, 16.88], [-9.49, 2.69, 18.77], [0.0, 4.03, 18.77], [-0.0, 5.36, 20.7], [-9.5, 1.35, 20.68], [-9.57, 2.68, 22.59], [-0.0, 4.07, 22.67], [-0.0, 0.11, 24.55], [-9.52, 1.4, 24.49], [-7.13, 1.39, 48.74], [-7.13, 4.37, 48.72], [-5.7, 0.2, 48.49], [-7.13, 2.87, 47.8], [-5.7, 2.85, 46.76], [-5.7, 0.22, 46.66], [-7.13, 0.19, 45.66], [-5.7, 2.94, 44.85], [-7.13, 4.09, 44.78], [-7.13, 1.63, 44.66], [-5.7, 2.76, 42.88], [-8.55, 0.29, 42.73], [-7.12, 1.44, 42.71], [-5.7, 4.19, 41.83], [-7.12, 4.16, 40.82], [-7.12, 1.58, 40.82], [-5.7, 1.55, 39.82], [-7.12, 4.29, 38.94], [-5.7, 0.07, 38.92], [-8.55, 2.98, 38.77], [-7.12, 4.13, 36.98], [-7.12, 1.66, 36.83], [-5.7, 2.81, 36.81], [-7.12, 0.18, 35.94], [-5.7, 0.15, 34.93], [-5.7, 2.94, 34.93], [-7.12, 2.91, 33.92], [-5.7, 0.29, 33.04], [-7.12, 1.44, 33.02], [-7.12, 4.34, 32.87], [-5.7, 0.09, 31.12], [-8.57, 3.0, 30.96], [-7.13, 4.15, 30.94], [-5.7, 1.54, 30.13], [-7.12, 1.51, 29.13], [-7.13, 4.25, 29.06], [-8.53, 4.23, 28.0], [-7.09, 1.55, 27.32], [-8.49, 2.76, 27.07], [-8.48, 0.32, 27.03], [-9.97, 1.39, 48.74], [-9.98, 4.37, 48.72], [-8.55, 0.2, 48.49], [-9.97, 2.87, 47.8], [-8.55, 2.85, 46.76], [-8.55, 0.22, 46.66], [-9.97, 0.19, 45.66], [-8.55, 2.94, 44.85], [-9.97, 4.09, 44.78], [-9.97, 1.63, 44.66], [-8.55, 2.76, 42.88], [-0.0, 0.29, 42.73], [-9.97, 1.44, 42.71], [-8.55, 4.19, 41.83], [-9.97, 4.16, 40.82], [-9.97, 1.58, 40.82], [-8.55, 1.55, 39.82], [-9.97, 4.29, 38.94], [-8.55, 0.07, 38.92], [-0.0, 2.98, 38.77], [-9.97, 4.13, 36.98], [-9.97, 1.66, 36.83], [-8.55, 2.81, 36.81], [-9.97, 0.18, 35.94], [-8.55, 0.15, 34.93], [-8.55, 2.94, 34.93], [-9.97, 2.91, 33.92], [-8.55, 0.29, 33.04], [-9.97, 1.44, 33.02], [-9.97, 4.34, 32.87], [-8.57, 0.1, 31.09], [-0.0, 2.99, 30.92], [-9.98, 4.15, 30.9], [-8.58, 1.53, 30.06], [-9.98, 1.49, 29.0], [-9.99, 4.25, 28.97], [-0.0, 4.19, 27.91], [-9.91, 1.55, 27.1], [-0.0, 2.7, 26.98], [-0.0, 0.24, 26.81], [-1.43, 1.39, 48.74], [-1.43, 4.37, 48.72], [-0.01, 0.2, 48.49], [-1.43, 2.87, 47.8], [-0.01, 2.85, 46.76], [-0.01, 0.22, 46.66], [-1.43, 0.19, 45.66], [-0.0, 2.94, 44.85], [-1.43, 4.09, 44.78], [-1.43, 1.63, 44.66], [-0.0, 2.76, 42.88], [-2.85, 0.29, 42.73], [-1.43, 1.44, 42.71], [-0.0, 4.19, 41.83], [-1.43, 4.16, 40.82], [-1.43, 1.58, 40.82], [-0.0, 1.55, 39.82], [-1.43, 4.29, 38.94], [-0.0, 0.07, 38.92], [-2.85, 2.98, 38.77], [-1.43, 4.13, 36.98], [-1.43, 1.66, 36.83], [-0.0, 2.81, 36.81], [-1.43, 0.18, 35.94], [-0.0, 0.15, 34.93], [-0.0, 2.94, 34.93], [-1.43, 2.91, 33.92], [-0.0, 0.29, 33.04], [-1.43, 1.44, 33.02], [-1.43, 4.34, 32.87], [-0.0, 0.1, 31.07], [-2.82, 3.0, 30.96], [-1.42, 4.15, 30.9], [-0.0, 1.52, 30.01], [-1.42, 1.49, 29.0], [-1.41, 4.25, 28.97], [-2.87, 4.23, 28.0], [-1.49, 1.55, 27.1], [-2.91, 2.76, 27.07], [-2.92, 0.32, 27.03], [-4.28, 1.39, 48.74], [-4.28, 4.37, 48.72], [-2.85, 0.2, 48.49], [-4.28, 2.87, 47.8], [-2.85, 2.85, 46.76], [-2.85, 0.22, 46.66], [-4.28, 0.19, 45.66], [-2.85, 2.94, 44.85], [-4.28, 4.09, 44.78], [-4.28, 1.63, 44.66], [-2.85, 2.76, 42.88], [-5.7, 0.29, 42.73], [-4.28, 1.44, 42.71], [-2.85, 4.19, 41.83], [-4.28, 4.16, 40.82], [-4.28, 1.58, 40.82], [-2.85, 1.55, 39.82], [-4.28, 4.29, 38.94], [-2.85, 0.07, 38.92], [-5.7, 2.98, 38.77], [-4.28, 4.13, 36.98], [-4.28, 1.66, 36.83], [-2.85, 2.81, 36.81], [-4.28, 0.18, 35.94], [-2.85, 0.15, 34.93], [-2.85, 2.94, 34.93], [-4.28, 2.91, 33.92], [-2.85, 0.29, 33.04], [-4.28, 1.44, 33.02], [-4.28, 4.34, 32.87], [-2.83, 0.1, 31.09], [-5.7, 3.01, 31.0], [-4.26, 4.15, 30.94], [-2.82, 1.53, 30.06], [-4.28, 1.51, 29.13], [-4.26, 4.25, 29.06], [-5.7, 4.24, 28.05], [-4.31, 1.55, 27.32], [-5.7, 2.76, 27.14], [-5.7, 0.34, 27.12]], "relaxed_positions_A": [[-5.7, 3.07, 7.82], [-3.8, 4.12, 7.26], [-7.59, 5.37, 9.2], [-5.7, 1.34, 9.3], [-5.7, 2.7, 11.21], [-7.59, 4.05, 11.16], [-3.8, 5.37, 13.08], [-5.7, 1.34, 13.08], [-5.7, 2.69, 14.98], [-3.8, 4.03, 14.98], [-7.6, 0.0, 16.88], [-5.7, 1.34, 16.88], [-5.7, 2.69, 18.77], [-7.6, 4.03, 18.77], [-7.61, 0.01, 20.65], [-5.7, 1.33, 20.64], [-5.7, 2.69, 22.53], [-7.62, 3.99, 22.53], [-7.62, 0.27, 24.09], [-5.7, 1.4, 24.41], [-1.9, 3.07, 7.82], [-0.0, 4.12, 7.26], [-3.8, 5.37, 9.2], [-1.9, 1.34, 9.3], [-1.9, 2.7, 11.21], [-3.8, 4.05, 11.16], [0.0, 5.37, 13.08], [-1.9, 1.34, 13.08], [-1.9, 2.69, 14.98], [0.0, 4.03, 14.98], [-3.8, 0.0, 16.88], [-1.9, 1.34, 16.88], [-1.9, 2.69, 18.77], [-3.8, 4.03, 18.77], [-3.79, 0.01, 20.65], [-1.89, 1.35, 20.68], [-1.84, 2.69, 22.59], [-3.77, 3.99, 22.53], [-3.78, 0.27, 24.09], [-1.87, 1.4, 24.48], [-9.5, 3.07, 7.82], [-7.6, 4.12, 7.26], [-11.39, 5.37, 9.2], [-9.49, 1.34, 9.3], [-9.49, 2.7, 11.21], [-11.39, 4.05, 11.16], [-7.6, 5.37, 13.08], [-9.49, 1.34, 13.08], [-9.49, 2.69, 14.98], [-7.6, 4.03, 14.98], [0.0, 0.0, 16.88], [-9.49, 1.34, 16.88], [-9.49, 2.69, 18.77], [0.0, 4.03, 18.77], [-0.0, 5.36, 20.69], [-9.5, 1.35, 20.68], [-9.56, 2.69, 22.59], [-0.0, 4.07, 22.64], [-0.0, 0.13, 24.49], [-9.52, 1.4, 24.48], [-7.13, 1.39, 48.77], [-7.13, 4.37, 48.74], [-5.7, 0.2, 48.51], [-7.13, 2.87, 47.83], [-5.7, 2.85, 46.78], [-5.7, 0.22, 46.68], [-7.13, 0.19, 45.69], [-5.7, 2.94, 44.87], [-7.13, 4.09, 44.81], [-7.13, 1.63, 44.68], [-5.7, 2.76, 42.9], [-8.55, 0.29, 42.75], [-7.12, 1.44, 42.73], [-5.7, 4.19, 41.86], [-7.12, 4.16, 40.85], [-7.12, 1.57, 40.85], [-5.7, 1.54, 39.84], [-7.12, 4.29, 38.96], [-5.7, 0.07, 38.94], [-8.55, 2.97, 38.79], [-7.12, 4.12, 37.01], [-7.12, 1.66, 36.86], [-5.7, 2.8, 36.84], [-7.12, 0.18, 35.96], [-5.7, 0.15, 34.95], [-5.7, 2.94, 34.95], [-7.12, 2.91, 33.95], [-5.7, 0.29, 33.07], [-7.12, 1.44, 33.05], [-7.12, 4.34, 32.9], [-5.7, 0.1, 31.13], [-8.57, 3.0, 30.97], [-7.13, 4.15, 30.95], [-5.7, 1.54, 30.14], [-7.12, 1.51, 29.14], [-7.14, 4.25, 29.07], [-8.53, 4.23, 28.01], [-7.1, 1.55, 27.32], [-8.5, 2.75, 27.09], [-8.48, 0.32, 27.04], [-9.97, 1.39, 48.77], [-9.98, 4.37, 48.74], [-8.55, 0.2, 48.51], [-9.97, 2.87, 47.83], [-8.55, 2.85, 46.78], [-8.55, 0.22, 46.68], [-9.97, 0.19, 45.69], [-8.55, 2.94, 44.87], [-9.97, 4.09, 44.81], [-9.97, 1.63, 44.68], [-8.55, 2.76, 42.9], [-0.0, 0.29, 42.75], [-9.97, 1.44, 42.73], [-8.55, 4.19, 41.86], [-9.97, 4.16, 40.85], [-9.97, 1.57, 40.85], [-8.55, 1.54, 39.84], [-9.97, 4.29, 38.96], [-8.55, 0.07, 38.94], [-0.0, 2.97, 38.79], [-9.97, 4.12, 37.01], [-9.97, 1.66, 36.86], [-8.55, 2.8, 36.84], [-9.97, 0.18, 35.96], [-8.55, 0.15, 34.95], [-8.55, 2.94, 34.95], [-9.97, 2.91, 33.95], [-8.55, 0.29, 33.07], [-9.97, 1.44, 33.05], [-9.97, 4.34, 32.9], [-8.57, 0.1, 31.11], [-0.0, 2.99, 30.94], [-9.98, 4.15, 30.91], [-8.58, 1.53, 30.08], [-9.97, 1.49, 29.02], [-9.99, 4.25, 28.99], [-0.0, 4.2, 27.93], [-9.92, 1.55, 27.13], [-0.0, 2.71, 27.0], [-0.0, 0.26, 26.84], [-1.43, 1.39, 48.77], [-1.43, 4.37, 48.74], [-0.01, 0.2, 48.51], [-1.43, 2.87, 47.83], [-0.01, 2.85, 46.78], [-0.01, 0.22, 46.68], [-1.43, 0.19, 45.69], [-0.0, 2.94, 44.87], [-1.43, 4.09, 44.81], [-1.43, 1.63, 44.68], [-0.0, 2.76, 42.9], [-2.85, 0.29, 42.75], [-1.43, 1.44, 42.73], [-0.0, 4.19, 41.86], [-1.43, 4.16, 40.85], [-1.43, 1.57, 40.85], [-0.0, 1.54, 39.84], [-1.43, 4.29, 38.96], [-0.0, 0.07, 38.94], [-2.85, 2.97, 38.79], [-1.43, 4.12, 37.01], [-1.43, 1.66, 36.86], [-0.0, 2.8, 36.84], [-1.43, 0.18, 35.96], [-0.0, 0.15, 34.95], [-0.0, 2.94, 34.95], [-1.43, 2.91, 33.95], [-0.0, 0.29, 33.07], [-1.43, 1.44, 33.05], [-1.43, 4.34, 32.9], [-0.0, 0.1, 31.09], [-2.83, 3.0, 30.97], [-1.42, 4.15, 30.91], [-0.0, 1.53, 30.02], [-1.43, 1.49, 29.02], [-1.41, 4.25, 28.99], [-2.87, 4.23, 28.01], [-1.48, 1.55, 27.13], [-2.9, 2.75, 27.09], [-2.92, 0.32, 27.04], [-4.28, 1.39, 48.77], [-4.28, 4.37, 48.74], [-2.85, 0.2, 48.51], [-4.28, 2.87, 47.83], [-2.85, 2.85, 46.78], [-2.85, 0.22, 46.68], [-4.28, 0.19, 45.69], [-2.85, 2.94, 44.87], [-4.28, 4.09, 44.81], [-4.28, 1.63, 44.68], [-2.85, 2.76, 42.9], [-5.7, 0.29, 42.75], [-4.28, 1.44, 42.73], [-2.85, 4.19, 41.86], [-4.28, 4.16, 40.85], [-4.28, 1.57, 40.85], [-2.85, 1.54, 39.84], [-4.28, 4.29, 38.96], [-2.85, 0.07, 38.94], [-5.7, 2.97, 38.79], [-4.28, 4.12, 37.01], [-4.28, 1.66, 36.86], [-2.85, 2.8, 36.84], [-4.28, 0.18, 35.96], [-2.85, 0.15, 34.95], [-2.85, 2.94, 34.95], [-4.28, 2.91, 33.95], [-2.85, 0.29, 33.07], [-4.27, 1.44, 33.05], [-4.28, 4.34, 32.9], [-2.83, 0.1, 31.11], [-5.7, 3.01, 31.01], [-4.27, 4.15, 30.95], [-2.82, 1.53, 30.08], [-4.28, 1.51, 29.14], [-4.26, 4.25, 29.07], [-5.7, 4.24, 28.07], [-4.3, 1.55, 27.32], [-5.7, 2.76, 27.16], [-5.7, 0.34, 27.13]], "largest_force_eV_per_A": 0.058}, "run_times": ["structure search with the learned potential PET-MAD and D3 (220 atoms): 483 s on 16 vCPUs (Intel Xeon).", "r²SCAN+rVV10 potentials and edges of a bulk crystal in our DFT code, 2 runs (2 to 10 atoms): 4 to 5 s each on 16 vCPUs (AMD EPYC, Intel Xeon).", "HSE06 band edges of a bulk crystal in our DFT code, 2 runs (2 to 10 atoms): 9 to 27 s each on 16 vCPUs (Intel Xeon).", "r²SCAN+rVV10 relaxation of a slab in our DFT code, 3 runs (60 to 220 atoms): 36 to 471 s each on 16 vCPUs (AMD EPYC).", "r²SCAN+rVV10 single point of a slab in our DFT code, 3 runs (60 to 220 atoms): 29 to 213 s each on 16 vCPUs (AMD EPYC)."]}